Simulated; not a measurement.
{"property": "segregation of a dopant, solute or vacancy to a planar fault", "host": "Ge", "host_structure": "diamond-cubic", "fault": "extrinsic stacking fault on (1 1 1)", "guest": "interstitial He, neutral", "series": ["Interstitials at the extrinsic stacking fault on (1 1 1) in diamond-cubic Ge"], "definition": "A segregation energy is that of the cell with the guest at a site, less that with it at the reference, 10.3 Å from the fault's middle. A negative one means that the fault binds the guest. The record is for this charge alone, which needn't be the stable one.", "method": "r²SCAN in VASP 6.6.1, with plane waves and PAW, in a fixed periodic cell of 168 sites, in which the faults lie 23 Å apart and the guest 13.9 Å from its images. The learned potential PET-MAD, which knows no charge, relaxed 16 starts, in the empty spheres and bonds near the fault and far from it. r²SCAN relaxed every atom from 8 starts, among them the potential's lowest forms, shaken and without symmetry. It took the PAW files Ge and He, and our own optimiser moved the atoms. Any Bader charges are critic2's, on VASP's grid, and any moments are within the PAW spheres. The plane waves had a cutoff of 520 eV, with Gaussian smearing of 0.01 eV, and energies are taken to zero width. The k-mesh was 2×2×1, shifted off Γ. Each final structure was run with and without spin, unless it had closed shells and a gap of over 0.4 eV, and the lower state kept. HSE06 and PBEsol repeated the main sites as single points on r²SCAN's structures, at 520 and 520 eV. The structures were scaled by 1.004 for PBEsol, which brings the pure host to that functional's own volume. HSE06 began from r²SCAN's spin, at the one k-point (¼, ¼, ¼) and with a coarser grid for the orbitals, and its energies add r²SCAN's change from those to its own mesh and grid. There is no spin–orbit coupling, and no vibration or temperature. Neighbours are listed out to 3.00 Å, or to 1.22 times the nearest one's distance if that is more. The clean fault's and the perfect crystal's values are from smaller cells, with their own meshes and cutoffs.", "known_errors": "No segregation energy has been checked against a measurement. Wider or longer cells moved ten guests' energies by 0.003 eV (3%) on average, and at most by 0.019. A search with about three times the starts, and harder shakes, changed one of 32 cases drawn at random by over 0.01 eV: an interstitial H, by 0.08. None of those guests had a lone pair. Any checks and tests that are quoted were made in another program, our DFT code, on like cells. On 33 cases in semiconductors, the two programs' segregation energies differed on average by 0.005 eV (2%) in r²SCAN and 0.004 (2%) in HSE06, and at most by 0.04 of 1.5 eV.", "segregation_energy_on_the_lowest_site_found_in_or_beside_the_fault_eV": {"r2SCAN": -0.284, "HSE06": -0.273, "PBEsol": -0.246}, "sites": [{"height_ang": 0.4, "segregation_energy_eV": {"r2SCAN": 0.011, "PBEsol": 0.013}, "r2SCAN": {"neighbours_ang": "2 Ge at 2.504, 2 Ge at 2.512, 1 Ge at 2.841, 4 Ge at 2.848, 1 Ge at 2.855", "bader_charge_e": -0.1, "gap_on_a_mesh_that_misses_the_band_edges_eV": 0.86}}, {"height_ang": -3.3, "segregation_energy_eV": {"r2SCAN": -0.284, "PBEsol": -0.246}, "r2SCAN": {"neighbours_ang": "3 Ge at 2.664, 3 Ge at 2.670, 3 Ge at 3.094, 3 Ge at 3.101", "bader_charge_e": -0.1, "gap_on_a_mesh_that_misses_the_band_edges_eV": 0.87}}, {"height_ang": 10.27, "role": "the reference", "stands_at_eV": 0.0, "r2SCAN": {"neighbours_ang": "2 Ge at 2.505, 2 Ge at 2.510, 4 Ge at 2.847, 2 Ge at 2.853", "bader_charge_e": -0.1, "gap_on_a_mesh_that_misses_the_band_edges_eV": 0.87}}], "relaxation_volume_at_the_reference_from_the_cell's_pressure_r2SCAN_ang3": 4.3, "clean_fault_r2SCAN": {"energy_mJ_per_m2": 71.8, "expansion_along_the_normal_ang": 0.043, "volume_for_each_site_ang3": 22.95}, "perfect_crystal_r2SCAN": {"space_group": "Fd-3m (227)", "unstrained_cell_to_which_the_indices_refer": {"a_ang": 5.68, "b_ang": 5.68, "c_ang": 5.68, "alpha": 90.0, "beta": 90.0, "gamma": 90.0}, "bulk_modulus_at_fixed_shape_and_sites_GPa": 73, "unstrained_gap_on_its_own_denser_mesh_eV": 0.37}, "structures_r2SCAN": {"about": "The atoms are those nearest the guest, in Å from it, with z along the fault's normal.", "cell_ang": [[12.049, -6.957, 0.0], [0.0, 13.913, 0.0], [0.0, 0.0, 22.998]], "at_a_height_of_-3.3_ang": ["He 0.000 0.000 0.000", "Ge -0.001 -2.355 -1.241", "Ge 2.040 1.181 -1.241", "Ge -2.042 1.181 -1.241", "Ge -0.002 -2.355 1.253", "Ge 2.039 1.181 1.253", "Ge -2.043 1.181 1.253", "Ge 2.006 -1.158 -2.049", "Ge -2.009 -1.157 -2.049", "Ge -0.002 2.320 -2.049", "Ge 2.005 -1.157 2.061", "Ge -2.009 -1.157 2.061", "Ge -0.003 2.320 2.061"], "at_the_reference": ["He 0.000 0.000 0.000", "Ge -2.043 -1.180 0.836", "Ge 0.003 0.001 -2.507", "Ge 2.052 -1.180 0.837", "Ge 0.005 2.367 0.836", "Ge -2.011 -1.162 -1.645", "Ge -2.008 1.166 1.646", "Ge 0.005 -2.323 1.646", "Ge 0.004 2.328 -1.645", "Ge 2.018 -1.162 -1.644", "Ge 2.019 1.166 1.646"]}, "run_times": ["r²SCAN relaxation of the perfect crystal, in VASP (2 atoms): 169 s on 16 vCPUs (AMD EPYC).", "r²SCAN relaxation of a fault, with single points of it and of the perfect crystal, in VASP (14 atoms): 325 s on 32 vCPUs (AMD EPYC).", "a search of a guest's sites and forms on the learned potential PET-MAD (168 atoms): 137 s on 16 vCPUs (AMD EPYC).", "r²SCAN runs of the wide cell without a guest, in VASP, 2 runs (168 atoms): 743 to 1,621 s each on 32 vCPUs (AMD EPYC).", "r²SCAN relaxation and single point of a guest at one site, in VASP, 8 runs (169 atoms): 2,341 to 9,188 s each on 32 vCPUs (AMD EPYC, Intel Xeon).", "HSE06 single points on r²SCAN's structures, in VASP, 3 runs (169 atoms): 2,021 to 3,134 s each on 32 vCPUs (AMD EPYC).", "PBEsol search for the perfect crystal's volume, in VASP (2 atoms): 15 s on 16 vCPUs (AMD EPYC).", "PBEsol single points on r²SCAN's structures, in VASP, 3 runs (169 atoms): 300 to 440 s each on 32 vCPUs (AMD EPYC)."]}